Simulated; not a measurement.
{"formula": "Rb3Ca2I2Cl5", "space_group": "I4/mmm", "property": "effective masses", "method": {"name": "r²SCAN+rVV10 without spin–orbit coupling or phonons, as the bare bands' conductivity masses, averaged over each edge's carriers at 300 K", "program": "The DFT code and BoltzTraP2 26.3.1", "known_error": "We have no test on bands as narrow as its holes', whose masses depend strongly on the functional, and whose real carriers often hop as small polarons, while in our tests the electrons' masses of 12 semiconductors were 8% off HSE06's."}, "notes": ["A carrier's mass is the harmonic mean over directions.", "The distance to the next band is the least at one k-point, among the states within 0.1 eV of the edge.", "Spin–orbit coupling on its heavy atoms can change the masses markedly.", "Spin–orbit coupling splits a degenerate valence top, and can make the holes' density-of-states mass lighter.", "Values are capped at 50 mₑ. A heavier mass is only rough, and the interpolation's noise can make it far too light.", "The remaining notes are on the crystal's structure and ground state.", "The gap of a halide in r²SCAN+rVV10 is typically 25 to 35% too narrow, by our tests.", "With spin–orbit coupling a gap in r²SCAN+rVV10 is usually too narrow, so it needn't be nearer the real one than the gap without."], "values": {"electron_mass_mₑ": 0.39, "electron_masses_by_direction_mₑ": {"in the ab plane": 0.38, "along c": 0.41}, "electron_density_of_states_mass_mₑ": 0.38, "effective_density_of_conduction_states_at_300_K_per_cm3": 5.9e+18, "conduction_bottom_at": "Γ", "distance_to_the_next_conduction_band_eV": 0.14, "hole_mass_mₑ": 4.0, "hole_masses_by_direction_mₑ": {"in the ab plane": 2.7, "along c": "over 50"}, "hole_density_of_states_mass_mₑ": 6.7, "effective_density_of_valence_states_at_300_K_per_cm3": 4.3e+20, "valence_top_at": "Γ", "distance_to_the_next_valence_band_eV": 0.0}, "structure": {"cell": {"a": 5.332, "c": 28.798}, "sites": [["Rb", "2a", 0, 0, 0], ["Rb", "4e", 0, 0, 0.1732], ["Ca", "4e", 0, 0, 0.407], ["I", "4e", 0, 0, 0.3], ["Cl", "2b", 0, 0, 0.5], ["Cl", "8g", 0, 0.5, 0.0897]], "relaxed_in": "r²SCAN+rVV10", "starting_structure": "a guess, made by putting other elements into another crystal's structure, and relaxing or resizing it with learned potentials"}, "ground_state": {"method": "r²SCAN+rVV10", "program": "dft", "energy_above_hull_meV_per_atom": 7, "magnetic_order": "none"}, "notes_on_the_results": {"notes": ["Holes, whose edge lies at Γ: 2.68 mₑ in the ab plane and 250 along c, with a harmonic mean of 4.00. Their density-of-states mass, with all bands and valleys, is 6.66 mₑ. Two bands meet at the edge, to within 5 meV."]}, "run_times": {"this_property": ["r²SCAN+rVV10 single point with band energies, 2 runs (12 atoms, 25 k-points): 14 s (bands at 19 k-points) and 25 s (bands at 21 k-points) on 4 vCPUs (Intel Xeon).", "r²SCAN+rVV10 single point with band energies, 4 runs (12 atoms, 25 k-points): from 12 s (bands at 107 k-points) to 46 s (bands at 320 k-points) on 16 vCPUs, summing to 93 s.", "BoltzTraP2, band interpolation and Boltzmann transport (12 atoms, 10 bands, 242 irreducible k-points): 9 s on 4 vCPUs (Intel Xeon).", "Together these used 28 vCPU-minutes."]}}